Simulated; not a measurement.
{"property": "energy of slip along a plane", "host": "HfN", "host_structure": "rock-salt", "slip": "slip by 1/2[1 -1 0] on (1 1 0)", "series": ["The slip by 1/2[1 -1 0] on (1 1 0) in rock-salt crystals", "Slip in rock-salt HfN"], "definition": "It's the generalised stacking-fault energy: the excess over the perfect crystal, for each unit of area, as the crystal above a plane slips on that below. Its highest value is the unstable fault energy, and isn't a dislocation's Peierls barrier. On the straight path the atoms and the cell relax only along the normal. Its second half mirrors its first. No atom relaxes along the vector, and the plane keeps its smallest cell, so a lower route may exist.", "method": "r²SCAN, with plane waves and PAW, in a leaning periodic cell of 28 atoms with no vacuum, and one slip plane in its 22 Å. The learned potential PET-MAD mapped 121 shifts, up to 1.1 Å to either side of the straight path. It found no route over 4% lower, and r²SCAN's top fell by under 2% when it was shaken and freed sideways. The plane waves faded out smoothly about a cutoff of 510 eV, with Gaussian smearing of 0.2 eV, and energies are taken to zero width. It was relaxed on 10×7×1 k-points, and its energy is on 18×13×2. The DFT code's search for lower electronic states ran on each final structure, and included magnetic ones. PBEsol, RPBE and LDA repeated the highest points as single points on r²SCAN's structures, at 480, 480 and 480 eV. The structures were scaled by 0.995 for PBEsol, 1.011 for RPBE and 0.988 for LDA, which brings the pure host to that functional's own volume. There is no spin–orbit coupling, and no vibration or temperature. Neighbours are listed out to 2.76 Å, or to 1.22 times the nearest one's distance if that is more.", "known_errors": "The energy of slip hasn't been checked against measurements. Cells half as long again moved six curves' tops by 0.3% on average. A search on a wider grid, with about four times the points, found no lower unbroken path for any of 20 curves drawn at random.", "geometry_r2SCAN": {"vector_in_the_printed_cells_ang": [3.2, 0.0, 0.0], "its_length_ang": 3.2, "gap_between_the_atomic_planes_ang": 1.6}, "straight_path": {"highest_energy_mJ_per_m2": {"r2SCAN": 1368, "PBEsol": 1465, "RPBE": 1153, "LDA": 1570}, "agreement": "The methods agree on the sign. They span 417, or 30% of their mean size.", "its_share_of_the_vector": 0.31, "steepest_slope_r2SCAN_GPa": 24.57, "curve_r2SCAN": {"share_of_the_vector": [0.083, 0.167, 0.25, 0.31, 0.333, 0.417, 0.5], "energy_mJ_per_m2": [381, 996, 1316, 1368, 1366, 1320, 1289], "restoring_stress_GPa": [24.23, 19.04, 6.06, 0.46, -0.71, -1.7, 0.0], "expansion_along_the_normal_ang": [0.06, 0.19, 0.32, 0.39, 0.4, 0.44, 0.45], "shortest_distance_across_the_plane_ang": ["Hf–N 2.15", "Hf–N 2.14", "Hf–N 2.15", "N–Hf 2.14", "Hf–N 2.14", "Hf–N 2.13", "Hf–N 2.13"]}, "at_the_highest_point_r2SCAN": {"on_the_coarser_mesh_mJ_per_m2": 1372, "nearest_inequivalent_atoms": [{"element": "Hf", "height_ang": -4.15, "neighbours_ang": "2 N at 2.245, 2 N at 2.263, 2 N at 2.280", "bader_charge_e": 2.02}, {"element": "N", "height_ang": -2.58, "neighbours_ang": "4 Hf at 2.247, 2 Hf at 2.263", "bader_charge_e": -2.03}, {"element": "Hf", "height_ang": -2.56, "neighbours_ang": "2 N at 2.217, 4 N at 2.265", "bader_charge_e": 2.09}, {"element": "N", "height_ang": -1.03, "neighbours_ang": "1 Hf at 2.142, 2 Hf at 2.217, 2 Hf at 2.263", "bader_charge_e": -1.95}, {"element": "Hf", "height_ang": -1.0, "neighbours_ang": "1 N at 2.142, 2 N at 2.249, 2 N at 2.263", "bader_charge_e": 1.89}, {"element": "N", "height_ang": 1.06, "neighbours_ang": "1 Hf at 2.142, 2 Hf at 2.217, 2 Hf at 2.263", "bader_charge_e": -1.95}], "cell_ang": [[3.2, 0.0, 0.0], [0.0, 4.526, 0.0], [0.992, 0.0, 22.787]], "atoms_ang": ["Hf 1.600 2.263 0.801", "N 1.600 0.000 0.800", "Hf 3.200 0.000 2.404", "N 3.200 2.263 2.397", "Hf 1.600 2.263 3.982", "N 1.600 0.000 3.994", "Hf 3.200 0.000 5.593", "N 3.200 2.263 5.598", "Hf 1.600 2.263 7.222", "N 1.600 0.000 7.207", "Hf 3.200 0.000 8.813", "N 3.200 2.263 8.797", "Hf 1.600 2.263 10.377", "N 1.600 0.000 10.348", "Hf 0.992 0.000 12.401", "N 0.992 2.263 12.430", "Hf 2.592 2.263 13.965", "N 2.592 0.000 13.981", "Hf 0.992 0.000 15.556", "N 0.992 2.263 15.571", "Hf 2.592 2.263 17.185", "N 2.592 0.000 17.180", "Hf 0.992 0.000 18.796", "N 0.992 2.263 18.784", "Hf 2.592 2.263 20.374", "N 2.592 0.000 20.381", "Hf 0.992 0.000 21.977", "N 0.992 2.263 21.978"]}}, "perfect_crystal_r2SCAN": {"space_group": "Fm-3m (225)", "unstrained_cell_to_which_the_indices_refer": {"a_ang": 4.526, "b_ang": 4.526, "c_ang": 4.526, "alpha": 90.0, "beta": 90.0, "gamma": 90.0}, "bulk_modulus_at_fixed_shape_and_sites_GPa": 282, "atoms": [{"element": "Hf", "neighbours_ang": "6 N at 2.263", "bader_charge_e": 2.02}, {"element": "N", "neighbours_ang": "6 Hf at 2.263", "bader_charge_e": -2.02}]}, "run_times": ["r²SCAN relaxation of the perfect crystal, in the DFT code (2 atoms): 21 s on 8 vCPUs (AMD EPYC).", "a search of paths of slip on the learned potential PET-MAD (16 atoms): 30 s on 16 vCPUs (Intel Xeon).", "r²SCAN single points of the perfect crystal, in the DFT code (28 atoms): 311 s on 8 vCPUs (Intel Xeon).", "r²SCAN relaxations and single points along a slip, in the DFT code, 8 runs (28 atoms): 237 to 1,005 s each on 16 vCPUs (AMD EPYC, AMD EPYC 9755, Intel Xeon).", "PBEsol search for the perfect crystal's volume, in the DFT code (2 atoms): 9 s on 8 vCPUs (AMD EPYC).", "PBEsol single points on r²SCAN's structures, in the DFT code (28 atoms): 253 s on 16 vCPUs (Intel Xeon 6975P-C).", "RPBE search for the perfect crystal's volume, in the DFT code (2 atoms): 13 s on 8 vCPUs (AMD EPYC).", "RPBE single points on r²SCAN's structures, in the DFT code (28 atoms): 427 s on 16 vCPUs (AMD EPYC 9755).", "LDA search for the perfect crystal's volume, in the DFT code (2 atoms): 7 s on 8 vCPUs (AMD EPYC).", "LDA single points on r²SCAN's structures, in the DFT code (28 atoms): 268 s on 16 vCPUs (AMD EPYC 9755)."]}